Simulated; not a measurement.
{"material": "I4/mmm Sr₄As₂O(001) on Immm Na₂PtO₂(010)", "family": "junctions of semiconductors and insulators", "design": {"substrate": "Na2PtO2", "film": "Sr4As2O", "fit": 1}, "method": "One abrupt interface between two stoichiometric slabs in vacuum, at 0 K, with the film strained to the substrate. Indices are on the axes of each space group's standard setting. Each crystal was relaxed beforehand in r²SCAN+rVV10 in VASP. The learned potential PET-MAD ranked its faces and endings, and with D3 chose the arrangement, and but for magnetic metals and some other magnets set the film's thinning and inner displacements and each slab's far face, which DFT holds as they are. r²SCAN+rVV10 in our DFT code (PAW, 480 eV, dipole correction) relaxed up to 6 Å on each side of the interface, and the same atoms of each slab alone, for up to three pairs of endings. The values are those of the pair with the highest work of separation less the cost of its two cuts, which is the potential's less what the bare slabs gain in DFT. Band edges are those of the unstrained bulk crystals in HSE06, plus any spin–orbit shift from r²SCAN in VASP, lined up by the atoms' potentials in each slab's middle, and followed to the interface along any field there.", "check_against_measurements": {"summary": "The valence offsets were compared with published measurements on 103 pairs, whatever face was measured, and the conduction offsets on 40, many of them derived from measured gaps. They were 0.91 and 0.93 eV off (root mean square). Half of the valence offsets were within 0.38 eV, but 19 missed by over 1 eV, and the worst by 3.9 eV. Sorted afterwards, those with a face that is said to be made neutral by a partly filled plane, or with a warning of a field, did no better than predicting no change, and those with a gap of over 6 eV were about 1.2 eV off. The work and the dipole are unchecked. About a fifth of the library was added after this comparison: most of its magnets, ordered alloys and semimetals, every crystal of over 24 atoms, and those with Pr, Nd or a noble gas.", "properties": {"valence offset": {"bar": "missed, with a mean error in a change of 0.92 eV, against a bar of 0.35 and 1.76 for predicting no change", "least_change_taken_as_resolved": "0.95 eV"}, "conduction offset": {"bar": "missed, with a mean error in a change of 0.70 eV, against a bar of 0.35 and 1.42 for predicting no change", "least_change_taken_as_resolved": "0.95 eV"}}}, "known_limit": "Our DFT code often warns that a k-mesh, which is shifted off Γ, lacks the crystal's symmetry. For 107 bulk crystals with that warning, the HSE06 gaps were within 0.1 eV of VASP's. Its effect on the slabs is untested.", "warnings": ["Nothing tests how far the two crystals would react in time, or whether this interface could be grown. Other faces, endings or oxygen contents can give very different values."], "caution": "Some of these results are doubtful; see the notes after them.", "substrate": {"formula": "Na2PtO2", "space_group": "Immm", "lattice_lengths_A": [3.136, 4.539, 9.351], "face": "(010)", "cells_in_the_ending": 1, "outer_planes_before_relaxing": "Na₂PtO₂, Na₂PtO₂ at 2.3 Å", "on_the_relaxed_bare_face": "each element's outermost atom lies at a depth of 0.0 Å for O, 0.0 Å for Na and 0.0 Å for Pt", "hse06_gap_eV": 3.19, "r2scan_rvv10_gap_without_spin_orbit_coupling_eV": 1.97, "spin_orbit_coupling_included": true, "bare_ionisation_energy_eV": 4.36, "bare_electron_affinity_eV": 1.17}, "film": {"formula": "Sr4As2O", "space_group": "I4/mmm", "lattice_lengths_A": [4.839, 4.839, 16.302], "face": "(001)", "cells_in_the_ending": 1, "outer_planes_before_relaxing": "Sr, As at 0.6 Å, Sr₂O at 2.8 Å", "on_the_relaxed_bare_face": "each element's outermost atom lies at a depth of 0.0 Å for Sr, 0.5 Å for As and 2.6 Å for O", "note": "The lattice lengths are the unstrained crystal's, and the bare levels the strained film's.", "hse06_gap_eV": 1.75, "r2scan_rvv10_gap_without_spin_orbit_coupling_eV": 1.52, "spin_orbit_coupling_included": true, "bare_ionisation_energy_eV": 3.58, "bare_electron_affinity_eV": 1.83}, "fit": "4 cells of Sr₄As₂O(001) on 3 of Na₂PtO₂(010), with [100] along [001], in 88.0 Å² and 204 atoms; the film is strained by −2.8% and −3.4% in the plane and +1.6% along its normal", "values": {"valence_offset_eV": 1.09, "conduction_offset_eV": -0.35, "work_of_separation_J_per_m2": 0.9, "shortest_distance_across_A": 2.52, "interface_dipole_eV": 0.31, "alignment": "straddling (type I), with the lower conduction edge in Sr₄As₂O and the higher valence edge in Sr₄As₂O"}, "standard_errors": {}, "definitions": {"valence_offset_eV": "The film's valence edge less the substrate's.", "conduction_offset_eV": "The film's conduction edge less the substrate's.", "work_of_separation_J_per_m2": "The energy to part the interface into two relaxed slabs, with the film still strained.", "shortest_distance_across_A": "The shortest distance between an atom of the substrate and one of the film.", "interface_dipole_eV": "How far joining raises the film's levels against the substrate's, from where a common vacuum level puts them."}, "search": ["the learned potential PET-MAD, with D3's dispersion, relaxed 32 placings, and has a work of separation of 1.02 J/m² for this one", "Na₂PtO₂ ends, before relaxing and in one cell of its face, in Na₂PtO₂, Na₂PtO₂ at 2.3 Å", "Sr₄As₂O ends, before relaxing and in one cell of its face, in Sr, As at 0.6 Å, Sr₂O at 2.8 Å"], "other_endings": [], "bonding": "shortest distance across 2.52 Å (Sr–O, the film's atom first); contacts within 1.17 times their covalent radii and 0.7 Å of both atoms' shortest: Sr–O 4.5 per nm² at 2.52–2.53 Å, Sr–Na 4.5 per nm² at 3.07 Å, As–Na 2.3 per nm² at 3.14 Å", "structure": {"cell_A": [[0.0, 9.351, 0.0], [-9.408, 0.0, 0.0], [0.0, 0.0, 53.76]], "symbols": "Na Na Pt O O Na Na Pt O O Na Na Pt O O Na Na Pt O O Na Na Pt O O Na Na Pt O O Na Na Pt O O Na Na Pt O O Na Na Pt O O Na Na Pt O O Na Na Pt O O Na Na Pt O O Na Na Pt O O Na Na Pt O O Na Na Pt O O Na Na Pt O O Na Na Pt O O Na Na Pt O O Na Na Pt O O Na Na Pt O O Na Na Pt O O Na Na Pt O O Na Na Pt O O Na Na Pt O O Sr As Sr Sr O As Sr Sr As Sr Sr O As Sr Sr As Sr Sr O As Sr Sr As Sr Sr O As Sr Sr As Sr Sr O As Sr Sr As Sr Sr O As Sr Sr As Sr Sr O As Sr Sr As Sr Sr O As Sr Sr As Sr Sr O As Sr Sr As Sr Sr O As Sr Sr As Sr Sr O As Sr Sr As Sr Sr O As Sr", "substrate_atoms": 120, "positions_from_the_learned_potential_A": [[-4.7, 7.54, 6.54], [-4.7, 1.81, 6.53], [-4.71, 4.68, 6.56], [-3.14, 5.98, 6.52], [-6.27, 3.38, 6.52], [-3.14, 3.06, 8.79], [-6.27, 6.29, 8.79], [-6.27, 9.35, 8.72], [-4.71, 1.32, 8.76], [-4.71, 8.03, 8.76], [-4.7, 7.71, 11.05], [-4.7, 1.65, 11.05], [-4.7, 4.68, 11.05], [-6.27, 6.0, 11.05], [-6.27, 3.35, 11.05], [-3.14, 3.03, 13.32], [-6.27, 6.32, 13.32], [-6.27, 0.0, 13.32], [-4.7, 1.32, 13.32], [-4.7, 8.03, 13.32], [-4.7, 7.71, 15.59], [-4.7, 1.65, 15.59], [-4.7, 4.68, 15.59], [-6.27, 6.0, 15.59], [-6.27, 3.35, 15.59], [-3.13, 3.03, 17.88], [-6.25, 6.34, 17.81], [-6.26, 0.0, 17.84], [-4.69, 1.32, 17.89], [-4.69, 8.04, 17.87], [-4.67, 7.75, 20.17], [-4.67, 1.62, 20.19], [-4.69, 4.68, 20.13], [-3.12, 6.0, 20.18], [-6.25, 3.36, 20.06], [-3.12, 3.05, 22.48], [-6.38, 6.28, 22.22], [-6.27, 0.01, 22.36], [-4.71, 1.37, 22.58], [-4.71, 8.0, 22.53], [-1.57, 7.54, 6.54], [-1.57, 1.81, 6.53], [-1.57, 4.68, 6.56], [-0.0, 5.98, 6.52], [-3.14, 3.38, 6.52], [-0.0, 3.06, 8.79], [-3.14, 6.29, 8.79], [-3.14, 9.35, 8.72], [-1.57, 1.32, 8.76], [-1.57, 8.03, 8.76], [-1.57, 7.71, 11.05], [-1.57, 1.65, 11.05], [-1.57, 4.68, 11.05], [-3.14, 6.0, 11.05], [-3.14, 3.35, 11.05], [-0.0, 3.03, 13.32], [-3.14, 6.32, 13.32], [-3.14, 0.0, 13.32], [-1.57, 1.32, 13.32], [-1.57, 8.03, 13.32], [-1.57, 7.71, 15.59], [-1.57, 1.65, 15.59], [-1.57, 4.68, 15.59], [-3.14, 6.0, 15.59], [-3.14, 3.35, 15.59], [-0.01, 3.02, 17.82], [-3.13, 6.33, 17.87], [-3.13, 0.0, 17.88], [-1.56, 1.32, 17.89], [-1.56, 8.04, 17.88], [-1.57, 7.74, 20.17], [-1.57, 1.62, 20.19], [-1.56, 4.68, 20.13], [-9.4, 6.0, 20.04], [-3.12, 3.35, 20.2], [-9.28, 3.07, 22.26], [-3.12, 6.31, 22.44], [-3.12, 0.01, 22.57], [-1.53, 1.37, 22.57], [-1.53, 7.99, 22.53], [-7.84, 7.54, 6.54], [-7.84, 1.81, 6.53], [-7.84, 4.68, 6.56], [-6.27, 5.98, 6.52], [-9.41, 3.38, 6.52], [-6.28, 3.06, 8.79], [-9.41, 6.29, 8.79], [-0.0, 9.35, 8.72], [-7.84, 1.32, 8.76], [-7.84, 8.03, 8.76], [-7.84, 7.71, 11.05], [-7.84, 1.65, 11.05], [-7.84, 4.68, 11.05], [0.0, 6.0, 11.05], [0.0, 3.35, 11.05], [-6.27, 3.03, 13.32], [-9.41, 6.32, 13.32], [0.0, 0.0, 13.32], [-7.84, 1.32, 13.32], [-7.84, 8.03, 13.32], [-7.84, 7.71, 15.59], [-7.84, 1.65, 15.59], [-7.84, 4.68, 15.59], [0.0, 6.0, 15.59], [0.0, 3.35, 15.59], [-6.25, 3.02, 17.82], [-0.01, 6.34, 17.82], [-9.4, 0.0, 17.84], [-7.83, 1.32, 17.81], [-7.83, 8.04, 17.8], [-7.82, 7.72, 20.0], [-7.83, 1.64, 20.02], [-7.83, 4.67, 20.04], [-6.26, 6.0, 20.04], [-9.4, 3.36, 20.06], [-6.36, 3.08, 22.26], [-9.26, 6.29, 22.23], [-9.37, 0.01, 22.36], [-7.82, 1.33, 22.26], [-7.82, 8.04, 22.22], [-5.48, 6.99, 47.24], [-3.13, 9.32, 46.69], [-3.12, 6.98, 44.46], [-5.48, 9.32, 44.45], [-5.48, 6.98, 44.64], [-3.12, 9.32, 42.13], [-0.77, 2.31, 41.52], [-3.12, 9.32, 38.99], [-5.47, 6.98, 38.38], [-5.47, 9.32, 36.11], [-3.12, 6.98, 36.11], [-3.12, 9.32, 36.11], [-5.47, 6.98, 33.85], [-3.12, 9.32, 33.24], [-5.47, 6.98, 30.71], [-3.12, 9.32, 30.1], [-3.12, 6.86, 27.87], [-5.42, 9.32, 27.98], [-5.48, 6.95, 28.01], [-3.12, 9.3, 25.85], [-0.82, 1.9, 24.95], [-5.48, 2.31, 47.24], [-3.13, 4.64, 46.69], [-3.12, 2.31, 44.46], [-5.48, 4.65, 44.45], [-5.48, 2.31, 44.64], [-3.12, 4.65, 42.13], [-0.77, 6.98, 41.52], [-3.12, 4.65, 38.99], [-5.47, 2.31, 38.38], [-5.47, 4.65, 36.11], [-3.12, 2.31, 36.11], [-3.12, 4.65, 36.11], [-5.47, 2.31, 33.85], [-3.12, 4.65, 33.24], [-5.47, 2.31, 30.71], [-3.12, 4.65, 30.1], [-3.12, 2.44, 27.85], [-5.58, 4.68, 27.36], [-5.48, 2.33, 27.6], [-3.12, 4.71, 25.21], [-0.84, 7.46, 24.83], [-0.77, 6.99, 47.24], [-7.83, 9.32, 46.69], [-7.83, 6.98, 44.46], [-0.77, 9.32, 44.45], [-0.77, 6.98, 44.64], [-7.83, 9.32, 42.13], [-5.47, 2.31, 41.52], [-7.83, 9.32, 38.99], [-0.77, 6.98, 38.38], [-0.77, 9.32, 36.11], [-7.83, 6.98, 36.11], [-7.83, 9.32, 36.11], [-0.77, 6.98, 33.85], [-7.83, 9.32, 33.24], [-0.77, 6.98, 30.71], [-7.83, 9.32, 30.1], [-7.83, 7.02, 27.88], [-0.83, 9.32, 27.98], [-0.77, 6.95, 28.03], [-7.83, 9.29, 25.8], [-5.43, 1.9, 24.95], [-0.77, 2.31, 47.24], [-7.83, 4.64, 46.69], [-7.83, 2.31, 44.46], [-0.77, 4.65, 44.45], [-0.77, 2.31, 44.64], [-7.83, 4.65, 42.13], [-5.47, 6.98, 41.52], [-7.83, 4.65, 38.99], [-0.77, 2.31, 38.38], [-0.77, 4.65, 36.11], [-7.83, 2.31, 36.11], [-7.83, 4.65, 36.11], [-0.77, 2.31, 33.85], [-7.83, 4.65, 33.24], [-0.77, 2.31, 30.71], [-7.83, 4.65, 30.1], [-7.83, 2.27, 27.88], [-0.67, 4.68, 27.36], [-0.77, 2.33, 27.61], [-7.83, 4.72, 24.95], [-5.41, 7.46, 24.84]], "relaxed_positions_A": [[-4.7, 7.54, 6.54], [-4.7, 1.81, 6.53], [-4.71, 4.68, 6.56], [-3.14, 5.98, 6.52], [-6.27, 3.38, 6.52], [-3.14, 3.06, 8.79], [-6.27, 6.29, 8.79], [-6.27, 9.35, 8.72], [-4.71, 1.32, 8.76], [-4.71, 8.03, 8.76], [-4.7, 7.71, 11.05], [-4.7, 1.65, 11.05], [-4.7, 4.68, 11.05], [-6.27, 6.0, 11.05], [-6.27, 3.35, 11.05], [-3.14, 3.03, 13.32], [-6.27, 6.32, 13.32], [-6.27, 0.0, 13.32], [-4.7, 1.32, 13.32], [-4.7, 8.03, 13.32], [-4.7, 7.71, 15.59], [-4.7, 1.65, 15.59], [-4.7, 4.68, 15.59], [-6.27, 6.0, 15.59], [-6.27, 3.35, 15.59], [-3.13, 3.03, 17.9], [-6.25, 6.33, 17.83], [-6.26, 0.0, 17.85], [-4.7, 1.32, 17.9], [-4.7, 8.03, 17.9], [-4.68, 7.75, 20.22], [-4.68, 1.6, 20.23], [-4.69, 4.68, 20.17], [-3.12, 6.0, 20.22], [-6.26, 3.36, 20.08], [-3.12, 3.04, 22.53], [-6.39, 6.27, 22.29], [-6.28, -0.0, 22.4], [-4.72, 1.36, 22.6], [-4.72, 7.99, 22.6], [-1.57, 7.54, 6.54], [-1.57, 1.81, 6.53], [-1.57, 4.68, 6.56], [-0.0, 5.98, 6.52], [-3.14, 3.38, 6.52], [-0.0, 3.06, 8.79], [-3.14, 6.29, 8.79], [-3.14, 9.35, 8.72], [-1.57, 1.32, 8.76], [-1.57, 8.03, 8.76], [-1.57, 7.71, 11.05], [-1.57, 1.65, 11.05], [-1.57, 4.68, 11.05], [-3.14, 6.0, 11.05], [-3.14, 3.35, 11.05], [0.0, 3.03, 13.32], [-3.14, 6.32, 13.32], [-3.14, 0.0, 13.32], [-1.57, 1.32, 13.32], [-1.57, 8.03, 13.32], [-1.57, 7.71, 15.59], [-1.57, 1.65, 15.59], [-1.57, 4.68, 15.59], [-3.14, 6.0, 15.59], [-3.14, 3.35, 15.59], [-0.01, 3.02, 17.84], [-3.13, 6.33, 17.9], [-3.13, 0.0, 17.89], [-1.56, 1.32, 17.9], [-1.56, 8.03, 17.9], [-1.57, 7.75, 20.22], [-1.57, 1.6, 20.23], [-1.56, 4.68, 20.17], [-9.4, 5.99, 20.07], [-3.13, 3.36, 20.23], [-9.26, 3.08, 22.3], [-3.12, 6.3, 22.52], [-3.12, -0.0, 22.59], [-1.53, 1.36, 22.6], [-1.52, 7.99, 22.59], [-7.84, 7.54, 6.54], [-7.84, 1.81, 6.53], [-7.84, 4.68, 6.56], [-6.27, 5.98, 6.52], [-9.41, 3.38, 6.52], [-6.28, 3.06, 8.79], [-9.41, 6.29, 8.79], [-0.0, 9.35, 8.72], [-7.84, 1.32, 8.76], [-7.84, 8.03, 8.76], [-7.84, 7.71, 11.05], [-7.84, 1.65, 11.05], [-7.84, 4.68, 11.05], [0.0, 6.0, 11.05], [0.0, 3.35, 11.05], [-6.27, 3.03, 13.32], [-9.41, 6.32, 13.32], [0.0, 0.0, 13.32], [-7.84, 1.32, 13.32], [-7.84, 8.03, 13.32], [-7.84, 7.71, 15.59], [-7.84, 1.65, 15.59], [-7.84, 4.68, 15.59], [0.0, 6.0, 15.59], [0.0, 3.35, 15.59], [-6.25, 3.02, 17.84], [-0.01, 6.33, 17.83], [-9.41, 0.0, 17.85], [-7.83, 1.32, 17.81], [-7.83, 8.04, 17.8], [-7.83, 7.73, 20.02], [-7.83, 1.62, 20.03], [-7.83, 4.68, 20.07], [-6.26, 5.99, 20.07], [-9.4, 3.36, 20.08], [-6.39, 3.08, 22.3], [-9.26, 6.27, 22.29], [-9.37, -0.0, 22.4], [-7.83, 1.31, 22.24], [-7.83, 8.04, 22.23], [-5.48, 7.01, 47.28], [-3.13, 9.34, 46.72], [-3.12, 7.0, 44.49], [-5.48, 9.34, 44.48], [-5.48, 7.0, 44.67], [-3.12, 9.34, 42.16], [-0.77, 2.33, 41.55], [-3.12, 9.34, 39.02], [-5.48, 7.0, 38.41], [-5.48, 9.34, 36.14], [-3.12, 7.0, 36.14], [-3.12, 9.34, 36.14], [-5.48, 7.0, 33.88], [-3.12, 9.34, 33.27], [-5.48, 7.0, 30.74], [-3.12, 9.34, 30.13], [-3.12, 6.87, 27.89], [-5.41, 9.34, 27.98], [-5.48, 6.98, 27.74], [-3.12, 9.34, 25.88], [-0.82, 1.9, 24.97], [-5.48, 2.33, 47.28], [-3.13, 4.66, 46.72], [-3.12, 2.32, 44.49], [-5.48, 4.66, 44.48], [-5.48, 2.32, 44.67], [-3.12, 4.66, 42.16], [-0.77, 7.0, 41.55], [-3.12, 4.66, 39.02], [-5.48, 2.33, 38.41], [-5.48, 4.66, 36.14], [-3.12, 2.33, 36.14], [-3.12, 4.66, 36.14], [-5.48, 2.33, 33.88], [-3.12, 4.66, 33.27], [-5.48, 2.33, 30.74], [-3.12, 4.66, 30.13], [-3.12, 2.46, 27.87], [-5.6, 4.67, 27.29], [-5.48, 2.35, 27.64], [-3.12, 4.69, 25.21], [-0.83, 7.44, 24.95], [-0.77, 7.01, 47.28], [-7.83, 9.34, 46.72], [-7.83, 7.0, 44.49], [-0.77, 9.34, 44.48], [-0.77, 7.0, 44.67], [-7.83, 9.34, 42.16], [-5.48, 2.33, 41.55], [-7.83, 9.34, 39.02], [-0.77, 7.0, 38.41], [-0.77, 9.34, 36.14], [-7.83, 7.0, 36.14], [-7.83, 9.34, 36.14], [-0.77, 7.0, 33.88], [-7.83, 9.34, 33.27], [-0.77, 7.0, 30.74], [-7.83, 9.34, 30.13], [-7.83, 7.06, 27.92], [-0.83, 9.34, 27.98], [-0.77, 6.98, 27.76], [-7.83, 9.33, 25.83], [-5.43, 1.9, 24.97], [-0.77, 2.33, 47.28], [-7.83, 4.66, 46.72], [-7.83, 2.32, 44.49], [-0.77, 4.66, 44.48], [-0.77, 2.32, 44.67], [-7.83, 4.66, 42.16], [-5.48, 7.0, 41.55], [-7.83, 4.66, 39.02], [-0.77, 2.33, 38.41], [-0.77, 4.66, 36.14], [-7.83, 2.33, 36.14], [-7.83, 4.66, 36.14], [-0.77, 2.33, 33.88], [-7.83, 4.66, 33.27], [-0.77, 2.33, 30.74], [-7.83, 4.66, 30.13], [-7.83, 2.26, 27.91], [-0.65, 4.67, 27.3], [-0.77, 2.35, 27.65], [-7.83, 4.67, 24.89], [-5.42, 7.44, 24.95]], "largest_force_eV_per_A": 0.065}, "notes_on_the_results": {"warnings": ["Alone, the slab of Na₂PtO₂ has states deep in its gap, as a face that isn't fully reconstructed does. Its bare levels, the dipole and the work may therefore be far from a real surface's, and so may the line-up where the crystals hardly bond."]}, "run_times": ["structure search with the learned potential PET-MAD and D3 (204 atoms): 350 s on 16 vCPUs (AMD EPYC).", "r²SCAN+rVV10 potentials and edges of a bulk crystal in our DFT code, 2 runs (5 to 7 atoms): 5 to 9 s each on 16 vCPUs (AMD EPYC, Intel Xeon).", "HSE06 band edges of a bulk crystal in our DFT code, 2 runs (5 to 7 atoms): 7 to 8 s each on 16 vCPUs (AMD EPYC).", "r²SCAN+rVV10 relaxation of a slab in our DFT code, 3 runs (84 to 204 atoms): 120 to 658 s each on 16 vCPUs (Intel Xeon).", "r²SCAN+rVV10 single point of a slab in our DFT code, 3 runs (84 to 204 atoms): 77 to 209 s each on 16 vCPUs (Intel Xeon)."]}